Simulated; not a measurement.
{"formula": "Ag6TaNbS8", "space_group": "P-4m2", "property": "phonon spectrum", "method": {"name": "harmonic phonons by finite displacements in r²SCAN+rVV10", "program": "The DFT code for the forces and phonopy 4.13 for the interpolation, with our own scripts for the force constants and sums", "known_error": "In our tests of r²SCAN on insulators without moments, the highest optical frequency at Γ, without any longitudinal shift, was typically 1.3% from the measured one (91 crystals) and the entropy at 298 K 1.2% (62), with nine in ten within about 6 and 4%, but one soft polar mode was 30% too low."}, "notes": ["The force constants are from frozen waves at 6 distinct wavevectors, on a superlattice that is at least 11 Å across.", "The LO–TO splitting is from Born charges and ε∞ found by perturbation theory with r²SCAN.", "The sums over the modes are given whether or not the crystal survives to each temperature, and leave out anharmonicity and thermal expansion.", "An instability between the calculated wavevectors could be missed, as could a weak one to a uniform strain.", "The Debye temperature is that of a Debye spectrum with the same mean frequency, and can lie far from the usual one, which rests on the sound waves.", "The dispersion's lines are in the reciprocal axes of the conventional cell, and run from Γ up to the wave that doubles the primitive cell. A point with * is interpolated, which is least sure for the lowest branches, and can make a real mode imaginary. At ζ = 0 the longitudinal modes have their shift for that direction.", "The values leave out spin–orbit coupling.", "The remaining notes are on the crystal's structure and ground state.", "r²SCAN+rVV10 puts Cu's and Ag's filled d levels too high, so such a compound's gap is typically 0.6 to 1.1 eV too narrow, and can close."], "caution": "Some of these results are doubtful; see the notes after them.", "structure": {"cell": {"a": 8.489, "c": 6}, "sites": [["Ag", "1a", 0, 0, 0], ["Ag", "1b", 0.5, 0.5, 0], ["Ag", "4i", 0.2488, 0.2488, 0.5], ["Ta", "1c", 0.5, 0.5, 0.5], ["Nb", "1d", 0, 0, 0.5], ["S", "4j", 0.2253, 0, 0.2743], ["S", "4k", 0.2756, 0.5, 0.2762]], "relaxed_in": "r²SCAN+rVV10", "starting_structure": "a guess, made by putting other elements into another crystal's structure, and relaxing or resizing it with learned potentials"}, "values": {"has_imaginary_modes": null, "highest_frequency_cm-1": 398, "optical_frequencies_at_gamma_cm-1": [11, 36, 38, 38, 39, 40, 40, 63, 63, 94, 96, 96, 98, 102, 117, 117, 120, 126, 141, 141, 142, 207, 221, 221, 225, 225, 225, 260, 260, 260, 268, 268, 269, 269, 270, 274, 274, 375, 376, 376, 382, 387, 390, 390, 397], "frequencies_at_zone_boundary_cm-1": {"A": [11, 11, 36, 36, 39, 39, 39, 40, 62, 63, 63, 64, 98, 98, 98, 98, 109, 117, 117, 120, 120, 138, 143, 143, 207, 207, 219, 222, 222, 224, 267, 267, 267, 267, 268, 268, 269, 270, 272, 272, 377, 377, 380, 383, 391, 391, 393, 398], "Z": [17, 17, 17, 20, 20, 38, 38, 43, 62, 65, 65, 66, 96, 96, 97, 97, 110, 110, 118, 118, 129, 139, 143, 143, 212, 212, 212, 217, 217, 230, 263, 265, 265, 265, 265, 271, 272, 273, 274, 274, 376, 376, 382, 382, 392, 392, 395, 397], "M": [20, 20, 20, 20, 38, 38, 38, 39, 43, 43, 63, 63, 93, 96, 96, 101, 110, 110, 115, 115, 126, 141, 141, 141, 214, 216, 216, 219, 229, 229, 262, 262, 264, 267, 267, 267, 271, 271, 271, 272, 373, 376, 376, 383, 385, 392, 392, 398], "X": [22, 22, 30, 30, 38, 39, 40, 42, 45, 46, 49, 51, 94, 96, 99, 100, 101, 107, 117, 123, 126, 140, 142, 142, 213, 219, 221, 221, 224, 224, 263, 263, 264, 267, 267, 267, 271, 271, 272, 272, 374, 376, 381, 383, 386, 388, 395, 398], "R": [26, 27, 29, 30, 33, 33, 50, 51, 51, 54, 63, 65, 96, 97, 99, 100, 109, 110, 118, 118, 127, 138, 142, 144, 213, 213, 216, 216, 218, 224, 266, 266, 267, 268, 268, 269, 270, 270, 272, 273, 377, 379, 381, 383, 389, 392, 394, 398]}, "dispersion_cm-1": {"(ζ, 0, 0)": {"ζ = 0": [0, 0, 0, 11, 36, 38, 38, 39, 40, 40, 63, 63, 94, 96, 96, 98, 102, 117, 117, 120, 126, 141, 141, 142, 207, 221, 221, 225, 225, 225, 260, 260, 261, 268, 268, 269, 269, 270, 274, 274, 375, 376, 381, 382, 387, 390, 395, 397], "ζ = 1/4*": [11, 21, 21, 28, 31, 38, 39, 40, 40, 42, 58, 60, 94, 96, 97, 99, 102, 112, 117, 122, 126, 140, 142, 142, 209, 221, 221, 222, 224, 225, 261, 262, 262, 268, 268, 269, 269, 270, 273, 273, 374, 376, 381, 383, 387, 389, 395, 398], "ζ = 1/2": [22, 22, 30, 30, 38, 39, 40, 42, 45, 46, 49, 51, 94, 96, 99, 100, 101, 107, 117, 123, 126, 140, 142, 142, 213, 219, 221, 221, 224, 224, 263, 263, 264, 267, 267, 267, 271, 271, 272, 272, 374, 376, 381, 383, 386, 388, 395, 398]}, "(ζ, ζ, 0)": {"ζ = 0": [0, 0, 0, 11, 36, 38, 38, 39, 40, 40, 63, 63, 94, 96, 96, 98, 102, 117, 117, 120, 126, 141, 141, 142, 207, 221, 221, 225, 225, 225, 260, 260, 261, 268, 268, 269, 269, 270, 274, 274, 375, 376, 381, 382, 387, 390, 395, 397], "ζ = 1/4*": [14, 15, 25, 30, 37, 38, 39, 41, 43, 44, 49, 63, 94, 96, 96, 101, 101, 111, 116, 121, 126, 141, 141, 142, 211, 219, 220, 221, 226, 227, 262, 262, 263, 267, 268, 269, 270, 270, 273, 273, 374, 377, 379, 383, 386, 391, 394, 398], "ζ = 1/2": [20, 20, 20, 20, 38, 38, 38, 39, 43, 43, 63, 63, 93, 96, 96, 101, 110, 110, 115, 115, 126, 141, 141, 141, 214, 216, 216, 219, 229, 229, 262, 262, 264, 267, 267, 267, 271, 271, 271, 272, 373, 376, 376, 383, 385, 392, 392, 398]}, "(0, 0, ζ)": {"ζ = 0": [0, 0, 0, 11, 36, 38, 38, 39, 40, 40, 63, 63, 94, 96, 96, 98, 102, 117, 117, 120, 126, 141, 141, 142, 207, 221, 221, 225, 225, 225, 260, 260, 261, 268, 268, 269, 269, 270, 274, 274, 376, 376, 378, 382, 390, 390, 394, 397], "ζ = 1/4*": [14, 14, 14, 30, 30, 39, 39, 41, 44, 53, 64, 64, 96, 96, 96, 97, 102, 118, 118, 118, 127, 141, 142, 142, 210, 216, 216, 221, 221, 227, 262, 263, 263, 266, 267, 272, 272, 272, 273, 273, 376, 376, 379, 383, 391, 391, 394, 398], "ζ = 1/2": [17, 17, 17, 20, 20, 38, 38, 43, 62, 65, 65, 66, 96, 96, 97, 97, 110, 110, 118, 118, 129, 139, 143, 143, 212, 212, 212, 217, 217, 230, 263, 265, 265, 265, 265, 271, 272, 273, 274, 274, 376, 376, 382, 382, 392, 392, 395, 397]}}, "density_of_states": {"bin_width_cm-1": 20, "percent_of_modes": [2, 12, 8, 3, 8, 7, 4, 5, 0, 0, 7, 5, 0, 21, 0, 0, 0, 0, 6, 11]}, "mean_frequency_cm-1": 186, "mean_frequency_by_element_cm-1": {"Ag": 83, "Ta": 151, "Nb": 220, "S": 264}, "debye_temperature_of_the_mean_frequency_K": 358, "widest_gap_cm-1": 99, "branch_groups": [{"branches": 12, "range_cm-1": [0, 66], "kinetic_energy_percent": {"Ag": 79, "S": 14}}, {"branches": 9, "range_cm-1": [93, 129], "kinetic_energy_percent": {"Ag": 70, "Ta": 19}}, {"branches": 3, "range_cm-1": [138, 144], "kinetic_energy_percent": {"Nb": 42, "Ag": 32, "S": 25}}, {"branches": 6, "range_cm-1": [207, 230], "kinetic_energy_percent": {"S": 88, "Ag": 11}}, {"branches": 10, "range_cm-1": [260, 274], "kinetic_energy_percent": {"S": 93}}, {"branches": 8, "range_cm-1": [373, 398], "kinetic_energy_percent": {"S": 79, "Nb": 13}}], "zero_point_energy_meV_per_atom": 34.7, "vibrational_free_energy_meV_per_atom": {"50 K": 33, "100 K": 27, "200 K": 5, "298 K": -28, "600 K": -171, "1000 K": -419}, "vibrational_entropy_J_per_K_mol_atoms": {"50 K": 7.3, "100 K": 15.3, "200 K": 27.7, "298 K": 36.4, "600 K": 53.0, "1000 K": 65.6}, "isochoric_heat_capacity_J_per_K_mol_atoms": {"50 K": 8.6, "100 K": 14.7, "200 K": 20.7, "298 K": 22.8, "600 K": 24.4, "1000 K": 24.7}, "isochoric_specific_heat_at_298_K_J_per_g_K": 0.31, "mean_on_site_force_constant_N_per_m": {"Ag": 67, "Ta": 387, "Nb": 359, "S": 149}, "rms_displacement_along_one_axis_at_298_K_Å": null, "rms_displacement_along_one_axis_at_0_K_Å": null, "rms_displacement_by_axis_at_298_K_Å": null}, "ground_state": {"method": "r²SCAN+rVV10", "program": "dft", "energy_above_hull_meV_per_atom": 37, "magnetic_order": "none"}, "notes_on_the_results": {"notes": ["The optical frequencies at Γ are without the shift of the longitudinal modes, which takes none above the highest.", "The zone's boundary is listed only where a wave doubles the cell. The softest mode there has 85% of its kinetic energy on Ag and 15% on S. Ag moves furthest.", "A mode at Γ or on the zone's boundary is too soft, beside the calculation's noise, to be sure of its frequency or that it's real, so the displacements are unsettled and may be far off, and the sums at 50 to 200 K are less sure than the rest."]}, "run_times": {"this_property": ["r²SCAN+rVV10 single point (16 atoms, 64 k-points): 34 s on 4 vCPUs (AMD EPYC).", "r²SCAN+rVV10 single point, 70 runs: from 11 s (16 atoms, 64 k-points) to 60 s (32 atoms, 32 k-points) on 16 vCPUs, summing to 32 min.", "r²SCAN DFPT permittivity and Born charges with their ground state (16 atoms, 54 k-points, further k-points of its own for the field's response): 19 s on 16 vCPUs (AMD EPYC).", "phonopy, phonon spectrum and thermal properties from given force constants (16 atoms): 3 s on 4 vCPUs (Intel Xeon).", "phonopy, phonon density of states from given force constants (16 atoms): 1 s on 4 vCPUs (Intel Xeon).", "phonopy, phonon dispersion from given force constants (16 atoms): 2 s on 4 vCPUs (Intel Xeon).", "Together these used 8.8 vCPU-hours."]}}